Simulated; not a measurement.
{"series": "Adsorption of compounds of Ga on fluorinated bixbyite In₂O₃(111), with 10.1 F per nm²", "what_changes": "the ligands", "about": "These values are gathered from the members' own records, and the series may have further members that aren't given here. A pair of members is compared in the methods that have both. The methods disagree on it if two put it in opposite orders, each by more than any stated margin, and it's otherwise too close to tell if one is within that margin. Signs are counted likewise. A percentage is null where the mean size is within the margin. Agreement between methods doesn't show that they're right.", "quantities": [{"quantity": "adsorption energy, in eV", "methods_and_checks": ["Plane-wave PAW DFT, with one adsorbate in a periodic slab's cell. A learned potential proposed the poses, r²SCAN+rVV10 relaxed the best, and the other functionals took its lowest structure, which they relaxed again on metals and left as it was elsewhere, so another form may be lower in them. Each value is for the lowest structure found in which the adsorbate stays whole, counted from the clean slab and the free adsorbate, and is negative for binding. A member that reacted in every start, or in effect in its lowest structure, is missing. Reactions weren't searched for and no barrier was calculated, so a member with no remark on a lower product may be only metastable too. Members can also differ in their cell, as each one's coverage shows, and unlike surfaces in their slab's thickness and in how fully they're ended."], "members": [{"member": "GaCl3", "note": "0.6 per nm²; Ga bonded to the surface's F at 1.84 Å, with 1 In–F bond of the slab opened; counted from the monomer, though its vapour can be largely dimers; its class is unchecked against measurements", "r²SCAN+rVV10": -2.25, "rev-vdW-DF2": -1.79, "RPBE-D3": -1.52, "HSE06-D3": -2.22, "ωB97M-V": -2.22}, {"member": "GaMe3", "note": "0.6 per nm²; Ga bonded to the surface's F at 2.03 Å, with 1 In–F bond of the slab opened; the search also met a lower product of a reaction, at -2.47 eV in r²SCAN+rVV10; its class is unchecked against measurements", "r²SCAN+rVV10": -1.16, "rev-vdW-DF2": -0.87, "RPBE-D3": -0.7, "HSE06-D3": -1.18, "ωB97M-V": -1.04}, {"member": "GaEt3", "note": "0.6 per nm²; Ga bonded to the surface's F at 1.90 Å; on a denser k-mesh than usual; this state may have a partly filled band, so its energy may depend more than usual on the coverage; the search also met a lower product of a reaction, at -2.01 eV in r²SCAN+rVV10; that product may have a partly filled band, so its energy may depend more than usual on the coverage; its class is unchecked against measurements; its own record has a doubt", "r²SCAN+rVV10": -1.39, "rev-vdW-DF2": -1.46, "RPBE-D3": -1.32}, {"member": "Ga(NMe2)3", "note": "0.6 per nm²; Ga bonded to the surface's F at 1.88 Å, with 2 In–F bonds of the slab opened; counted from the monomer, though its vapour can be largely dimers; its class is unchecked against measurements; its own record has a doubt", "r²SCAN+rVV10": -3.54, "rev-vdW-DF2": -2.98, "RPBE-D3": -2.51, "HSE06-D3": -3.43}], "agreement": {"margin": 0.05, "all methods": {"on_each_member's_sign": {"agree": 4, "disagree": 0}, "on_each_pair's_order": {"agree": 6, "disagree": 0}}, "rev-vdW-DF2 against r²SCAN+rVV10": {"on_each_member's_sign": {"agree": 4, "disagree": 0}, "on_each_pair's_order": {"agree": 6, "disagree": 0}, "mean_difference": 0.31, "mean_absolute_difference_as_percent_of_the_mean_size": 16.5, "mean_absolute_difference_in_changes_between_members_as_percent_of_their_mean_size": 25.8}, "RPBE-D3 against r²SCAN+rVV10": {"on_each_member's_sign": {"agree": 4, "disagree": 0}, "on_each_pair's_order": {"agree": 6, "disagree": 0}, "mean_difference": 0.573, "mean_absolute_difference_as_percent_of_the_mean_size": 27.5, "mean_absolute_difference_in_changes_between_members_as_percent_of_their_mean_size": 39.4}, "HSE06-D3 against r²SCAN+rVV10": {"on_each_member's_sign": {"agree": 3, "disagree": 0}, "on_each_pair's_order": {"agree": 3, "disagree": 0}, "mean_difference": 0.04, "mean_absolute_difference_as_percent_of_the_mean_size": 2.3, "mean_absolute_difference_in_changes_between_members_as_percent_of_their_mean_size": 5.5}, "ωB97M-V against r²SCAN+rVV10": {"on_each_member's_sign": {"agree": 2, "disagree": 0}, "on_each_pair's_order": {"agree": 1, "disagree": 0}, "mean_difference": 0.075, "mean_absolute_difference_as_percent_of_the_mean_size": 4.4, "mean_absolute_difference_in_changes_between_members_as_percent_of_their_mean_size": 8.3}}}]}